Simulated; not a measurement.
{"formula": "LaAu3Al7", "space_group": "R-3c", "property": "plasma frequency and Fermi velocity", "method": {"name": "r²SCAN", "program": "The DFT code and BoltzTraP2 26.3.1", "known_error": "In our tests on 28 metals, its plasma frequencies missed the measured ones by 13% in the median and were mostly too high, most of all in the magnets Fe and FeSn, at 1.7 and 2.6 times the measured."}, "notes": ["BoltzTraP2 interpolated the bands from 417 irreducible k-points. The sums over the Fermi surface are at 300 K, without spin–orbit coupling. The plasma frequency is Drude's, unscreened. All electrons are taken to have one mean free path λ, which isn't calculated. Correlations that make electrons heavier are left out."], "structure": {"cell": {"a": 8.153, "c": 21.215}, "sites": [["La", "6b", 0, 0, 0], ["Au", "18e", 0.3208, 0, 0.25], ["Al", "6a", 0, 0, 0.25], ["Al", "36f", 0.0096, 0.2031, 0.1372]], "relaxed_in": "r²SCAN", "starting_structure": "a guess, made by putting other elements into another crystal's structure, and relaxing or resizing it with learned potentials"}, "values": {"plasma_frequency_eV": 3.44, "rms_fermi_velocity_1e5_m_per_s": 6.66, "resistivity_times_mean_free_path_1e-16_ohm_m2": 28.9, "lowest_plasma_frequency_eV": 2.07, "highest_plasma_frequency_eV": 3.95, "resistivity_times_mean_free_path_along_best_axis_1e-16_ohm_m2": 22.5, "resistivity_times_mean_free_path_along_worst_axis_1e-16_ohm_m2": 67.6}, "ground_state": {"method": "r²SCAN", "program": "dft", "energy_above_hull_meV_per_atom": 31, "magnetic_order": "none"}, "notes_on_the_results": {"notes": ["The plasma frequency is 3.95 eV in the ab plane and 2.07 along c, with a root mean square of 3.44. On their own k-mesh, these sums have 0.19 states per eV and atom at the Fermi level.", "The resistivity times λ is 22.5 × 10⁻¹⁶ Ω m² in the ab plane and 67.6 along c, with a harmonic mean of 28.9."]}, "run_times": {"this_property": ["r²SCAN single point with band energies, 7 runs (22 atoms, 5×5×5 k-mesh): from 10 s (bands at 32 k-points) to 34 s (bands at 320 k-points) on 16 vCPUs, summing to 3.1 min.", "BoltzTraP2, band interpolation and Boltzmann transport, 4 runs (22 atoms, 6 bands): from 3 s (32 irreducible k-points) to 6 s (417 irreducible k-points) on 4 vCPUs (AMD EPYC), summing to 16 s.", "Together these used 50 vCPU-minutes."]}}